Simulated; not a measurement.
{"formula": "FrKSnO3", "space_group": "C2/c", "property": "effective masses", "method": {"name": "r²SCAN without spin–orbit coupling or phonons, as the bare bands' conductivity masses, averaged over each edge's carriers at 300 K", "program": "The DFT code and BoltzTraP2 26.3.1", "known_error": "In our tests against HSE06 with spin–orbit coupling, r²SCAN's mean masses were 8% off for the electrons of 12 semiconductors and 13% off for the holes of nine, which were mostly too light."}, "notes": ["A carrier's mass is the harmonic mean over directions.", "The distance to the next band is the least at one k-point, among the states within 0.1 eV of the edge.", "Spin–orbit coupling on its heavy atoms can change the masses markedly.", "Coordinates of k are in the reciprocal axes of the conventional cell.", "The remaining notes are on the crystal's structure and ground state.", "Nearly all the compounds of Fr from which the hull is built are copies of like elements' compounds, so a missing competing phase is likelier than usual.", "The gap in r²SCAN is typically 20 to 30% too narrow, by our tests."], "values": {"electron_mass_mₑ": 0.38, "electron_masses_by_direction_mₑ": {"at 2° from c": 0.33, "along b": 0.38, "at 2° from the normal to the bc plane": 0.45}, "electron_density_of_states_mass_mₑ": 0.38, "effective_density_of_conduction_states_at_300_K_per_cm3": 5.8e+18, "conduction_bottom_at": "Γ", "distance_to_the_next_conduction_band_eV": 2.67, "hole_mass_mₑ": 2.1, "hole_masses_by_direction_mₑ": {"at 2° from c": 0.74, "at 2° from the normal to the bc plane": 26, "along b": 29}, "hole_density_of_states_mass_mₑ": 7.1, "effective_density_of_valence_states_at_300_K_per_cm3": 4.7e+20, "valence_top_at": "zone-boundary point k = (0, 1, 0)", "distance_to_the_next_valence_band_eV": 0.01}, "structure": {"cell": {"a": 6.497, "b": 12.583, "c": 5.913, "beta": 96.19}, "sites": [["Fr", "4e", 0, 0.2394, 0.25], ["K", "4e", 0, 0.9144, 0.25], ["Sn", "4e", 0, 0.5494, 0.25], ["O", "4e", 0, 0.7037, 0.25], ["O", "8f", 0.2004, 0.479, 0.4955]], "relaxed_in": "r²SCAN", "starting_structure": "a guess, made by putting other elements into another crystal's structure, with its cell estimated from like compounds, by learned potentials and a fit to DFT's volumes"}, "ground_state": {"method": "r²SCAN", "program": "dft", "energy_above_hull_meV_per_atom": 0, "magnetic_order": "none"}, "run_times": {"this_property": ["r²SCAN single point with band energies, 5 runs (12 atoms, 45 k-points): from 9 s (bands at 77 k-points) to 29 s (bands at 296 k-points) on 16 vCPUs, summing to 85 s.", "r²SCAN single point with band energies (12 atoms, 45 k-points, bands at 1 k-point): 21 s on 4 vCPUs (Intel Xeon).", "BoltzTraP2, band interpolation and Boltzmann transport (12 atoms, 5 bands, 596 irreducible k-points): 6 s on 4 vCPUs (AMD EPYC).", "Together these used 24 vCPU-minutes."]}}